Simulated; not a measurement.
{"material": "P-3m1 HfSe₂(0001) on I4/mcm BaTe₂(112)", "family": "junctions of semiconductors and insulators", "design": {"substrate": "BaTe2", "film": "HfSe2", "fit": 1}, "method": "One abrupt interface between two stoichiometric slabs in vacuum, at 0 K, with the film strained to the substrate. Indices are on the axes of each space group's standard setting. Each crystal was relaxed beforehand in r²SCAN+rVV10 in VASP. The learned potential PET-MAD ranked its faces and endings, and with D3 chose the arrangement, and but for magnetic metals and some other magnets set the film's thinning and inner displacements and each slab's far face, which DFT holds as they are. r²SCAN+rVV10 in our DFT code (PAW, 480 eV, dipole correction) relaxed up to 6 Å on each side of the interface, and the same atoms of each slab alone, for up to three pairs of endings. The values are those of the pair with the highest work of separation less the cost of its two cuts, which is the potential's less what the bare slabs gain in DFT. Band edges are those of the unstrained bulk crystals in HSE06, plus any spin–orbit shift from r²SCAN in VASP, lined up by the atoms' potentials in each slab's middle, and followed to the interface along any field there.", "check_against_measurements": {"summary": "The valence offsets were compared with published measurements on 103 pairs, whatever face was measured, and the conduction offsets on 40, many of them derived from measured gaps. They were 0.91 and 0.93 eV off (root mean square). Half of the valence offsets were within 0.38 eV, but 19 missed by over 1 eV, and the worst by 3.9 eV. Sorted afterwards, those with a face that is said to be made neutral by a partly filled plane, or with a warning of a field, did no better than predicting no change, and those with a gap of over 6 eV were about 1.2 eV off. The work and the dipole are unchecked. About a fifth of the library was added after this comparison: most of its magnets, ordered alloys and semimetals, every crystal of over 24 atoms, and those with Pr, Nd or a noble gas.", "properties": {"valence offset": {"bar": "missed, with a mean error in a change of 0.92 eV, against a bar of 0.35 and 1.76 for predicting no change", "least_change_taken_as_resolved": "0.95 eV"}, "conduction offset": {"bar": "missed, with a mean error in a change of 0.70 eV, against a bar of 0.35 and 1.42 for predicting no change", "least_change_taken_as_resolved": "0.95 eV"}}}, "warnings": ["Nothing tests how far the two crystals would react in time, or whether this interface could be grown. Other faces, endings or oxygen contents can give very different values."], "caution": "Some of these results are doubtful; see the notes after them.", "substrate": {"formula": "BaTe2", "space_group": "I4/mcm", "lattice_lengths_A": [7.206, 7.206, 8.941], "face": "(112)", "cells_in_the_ending": 1, "outer_planes_before_relaxing": "Te, Ba₂Te₂ at 0.9 Å, Te at 1.8 Å", "on_the_relaxed_bare_face": "each element's outermost atom lies at a depth of 0.0 Å for Te and 1.0 Å for Ba", "hse06_gap_eV": 1.08, "r2scan_rvv10_gap_without_spin_orbit_coupling_eV": 0.75, "spin_orbit_coupling_included": true, "bare_ionisation_energy_eV": 4.09, "bare_electron_affinity_eV": 3.01}, "film": {"formula": "HfSe2", "space_group": "P-3m1", "lattice_lengths_A": [3.755, 3.755, 6.19], "face": "(0001)", "cells_in_the_ending": 1, "outer_planes_before_relaxing": "Se, Hf at 1.6 Å", "on_the_relaxed_bare_face": "each element's outermost atom lies at a depth of 0.0 Å for Se and 1.5 Å for Hf", "note": "The lattice lengths are the unstrained crystal's, and the bare levels the strained film's.", "hse06_gap_eV": 1.0, "r2scan_rvv10_gap_without_spin_orbit_coupling_eV": 0.78, "spin_orbit_coupling_included": true, "bare_ionisation_energy_eV": 5.94, "bare_electron_affinity_eV": 4.94}, "fit": "11 cells of HfSe₂(0001) on 2 of BaTe₂(112), with [5-4-10] along [1-10], in 138.2 Å² and 216 atoms; the film is strained by +4.4% and −1.5% in the plane and −1.1% along its normal", "values": {"valence_offset_eV": -0.95, "conduction_offset_eV": -1.03, "work_of_separation_J_per_m2": 0.35, "shortest_distance_across_A": 3.34, "interface_dipole_eV": 0.89, "alignment": "staggered (type II), with the lower conduction edge in HfSe₂ and the higher valence edge in BaTe₂"}, "standard_errors": {"valence_offset_eV": 0.2, "conduction_offset_eV": 0.2, "interface_dipole_eV": 0.2}, "definitions": {"valence_offset_eV": "The film's valence edge less the substrate's.", "conduction_offset_eV": "The film's conduction edge less the substrate's.", "work_of_separation_J_per_m2": "The energy to part the interface into two relaxed slabs, with the film still strained.", "shortest_distance_across_A": "The shortest distance between an atom of the substrate and one of the film.", "interface_dipole_eV": "How far joining raises the film's levels against the substrate's, from where a common vacuum level puts them.", "standard_errors": "Rough allowances for tied endings, a field in a slab, charge in r²SCAN's bands or a semimetal's gap on the k-mesh. They aren't statistical, and leave out the method's own error."}, "search": ["the learned potential PET-MAD, with D3's dispersion, relaxed 32 placings, and has a work of separation of 0.40 J/m² for this one", "BaTe₂ ends, before relaxing and in one cell of its face, in Te, Ba₂Te₂ at 0.9 Å, Te at 1.8 Å", "HfSe₂ ends, before relaxing and in one cell of its face, in Se, Hf at 1.6 Å"], "other_endings": [], "bonding": "shortest distance across 3.34 Å (Se–Te, the film's atom first); contacts within 1.17 times their covalent radii and 0.7 Å of both atoms' shortest: Se–Ba 5.1 per nm² at 3.43–3.88 Å", "structure": {"cell_A": [[0.0, 10.191, 0.0], [-13.557, 0.0, 0.0], [0.0, 0.0, 60.48]], "symbols": "Te Ba Ba Te Te Te Te Ba Ba Te Te Te Te Ba Ba Te Te Te Te Ba Ba Te Te Te Te Ba Ba Te Te Te Te Ba Ba Te Te Te Te Ba Ba Te Te Te Te Ba Ba Te Te Te Te Ba Ba Te Te Te Te Ba Ba Te Te Te Te Ba Ba Te Te Te Te Ba Ba Te Te Te Te Ba Ba Te Te Te Te Ba Ba Te Te Te Se Hf Se Se Hf Se Se Hf Se Se Hf Se Se Hf Se Se Hf Se Se Hf Se Se Hf Se Se Hf Se Se Hf Se Se Hf Se Se Hf Se Se Hf Se Se Hf Se Se Hf Se Se Hf Se Se Hf Se Se Hf Se Se Hf Se Se Hf Se Se Hf Se Se Hf Se Se Hf Se Se Hf Se Se Hf Se Se Hf Se Se Hf Se Se Hf Se Se Hf Se Se Hf Se Se Hf Se Se Hf Se Se Hf Se Se Hf Se Se Hf Se Se Hf Se Se Hf Se Se Hf Se Se Hf Se Se Hf Se Se Hf Se Se Hf Se Se Hf Se Se Hf Se", "substrate_atoms": 84, "positions_from_the_learned_potential_A": [[-1.1, 7.64, 7.24], [-5.69, 10.14, 8.31], [-5.69, 5.15, 8.31], [-2.26, 1.15, 8.16], [-2.26, 3.95, 8.16], [-3.19, 7.65, 9.06], [-5.03, 2.55, 10.61], [-2.66, 5.08, 11.55], [-2.65, 0.02, 11.56], [-6.03, 6.25, 11.58], [-6.03, 9.03, 11.58], [-0.32, 2.55, 12.49], [-2.05, 7.64, 14.01], [-6.49, -0.0, 14.93], [-6.49, 5.1, 14.93], [-3.1, 1.15, 14.93], [-3.1, 3.94, 14.93], [-4.15, 7.64, 15.85], [-5.88, 2.55, 17.37], [-3.54, 5.1, 18.29], [-3.54, -0.0, 18.29], [-0.15, 6.25, 18.29], [-0.15, 9.04, 18.29], [-1.2, 2.55, 19.21], [-2.93, 7.64, 20.73], [-0.59, -0.0, 21.65], [-0.59, 5.1, 21.65], [-3.98, 1.15, 21.65], [-3.98, 3.94, 21.65], [-5.03, 7.64, 22.57], [-6.76, 2.55, 24.09], [-4.37, 5.07, 24.99], [-4.37, 0.0, 25.03], [-0.97, 6.25, 25.02], [-0.97, 9.03, 25.01], [-2.02, 2.55, 26.0], [-3.62, 7.59, 27.31], [-1.52, 0.01, 28.55], [-1.41, 5.0, 28.54], [-4.95, 1.13, 28.31], [-4.84, 3.91, 28.28], [-5.88, 7.77, 28.87], [-7.88, 7.64, 7.24], [-12.47, 10.14, 8.31], [-12.47, 5.15, 8.31], [-9.04, 1.15, 8.16], [-9.04, 3.95, 8.16], [-9.96, 7.65, 9.06], [-11.8, 2.55, 10.61], [-9.43, 5.08, 11.55], [-9.43, 0.02, 11.56], [-12.81, 6.25, 11.58], [-12.81, 9.03, 11.58], [-7.1, 2.55, 12.49], [-8.83, 7.64, 14.01], [-13.27, 10.19, 14.93], [-13.27, 5.1, 14.93], [-9.88, 1.15, 14.93], [-9.88, 3.94, 14.93], [-10.93, 7.64, 15.85], [-12.66, 2.55, 17.37], [-10.32, 5.1, 18.29], [-10.32, 10.19, 18.29], [-6.93, 6.25, 18.29], [-6.93, 9.04, 18.29], [-7.98, 2.55, 19.21], [-9.71, 7.64, 20.73], [-7.37, 10.19, 21.65], [-7.37, 5.1, 21.65], [-10.76, 1.15, 21.65], [-10.76, 3.94, 21.65], [-11.81, 7.64, 22.57], [-13.54, 2.55, 24.09], [-11.15, 5.1, 24.97], [-11.16, 0.03, 25.01], [-7.75, 6.29, 24.99], [-7.77, 9.07, 25.03], [-8.8, 2.58, 25.99], [-10.5, 7.66, 27.33], [-8.29, 0.05, 28.55], [-8.14, 5.15, 28.36], [-11.73, 1.14, 28.28], [-11.58, 3.91, 28.22], [-12.81, 7.62, 28.81], [-1.76, 8.83, 53.24], [-13.23, 8.21, 51.71], [-0.05, 0.19, 50.18], [-1.66, 8.84, 47.09], [-13.14, 8.22, 45.56], [-13.53, 0.2, 44.03], [-1.66, 8.84, 40.97], [-13.14, 8.22, 39.44], [-13.53, 0.2, 37.91], [-1.6, 8.84, 34.79], [-13.04, 8.25, 33.31], [-13.45, 0.2, 31.73], [-4.22, 1.42, 53.24], [-2.14, 0.8, 51.71], [-2.52, 2.97, 50.18], [-4.13, 1.43, 47.09], [-2.05, 0.81, 45.56], [-2.44, 2.98, 44.03], [-4.13, 1.43, 40.97], [-2.05, 0.81, 39.44], [-2.44, 2.98, 37.91], [-4.04, 1.45, 34.78], [-1.98, 0.8, 33.27], [-2.36, 2.99, 31.67], [-2.99, 5.12, 53.24], [-0.9, 4.5, 51.71], [-1.28, 6.68, 50.18], [-2.9, 5.13, 47.09], [-0.82, 4.52, 45.56], [-1.21, 6.68, 44.03], [-2.9, 5.13, 40.97], [-0.82, 4.52, 39.44], [-1.21, 6.68, 37.91], [-2.82, 5.13, 34.79], [-0.74, 4.51, 33.28], [-1.13, 6.7, 31.72], [-7.92, 0.49, 53.24], [-5.83, 10.06, 51.71], [-6.21, 2.04, 50.18], [-7.83, 0.5, 47.09], [-5.75, 10.08, 45.56], [-6.14, 2.05, 44.03], [-7.83, 0.5, 40.97], [-5.75, 10.08, 39.44], [-6.14, 2.05, 37.91], [-7.73, 0.51, 34.82], [-5.65, 10.12, 33.28], [-6.07, 2.07, 31.74], [-6.69, 4.2, 53.24], [-4.6, 3.58, 51.71], [-4.98, 5.75, 50.18], [-6.59, 4.21, 47.09], [-4.51, 3.59, 45.56], [-4.91, 5.76, 44.03], [-6.59, 4.21, 40.97], [-4.51, 3.59, 39.44], [-4.91, 5.76, 37.91], [-6.51, 4.21, 34.8], [-4.45, 3.62, 33.26], [-4.83, 5.78, 31.76], [-5.45, 7.9, 53.24], [-3.37, 7.28, 51.71], [-3.75, 9.46, 50.18], [-5.36, 7.91, 47.09], [-3.28, 7.3, 45.56], [-3.67, 9.46, 44.03], [-5.36, 7.91, 40.97], [-3.28, 7.3, 39.44], [-3.67, 9.46, 37.91], [-5.28, 7.95, 34.8], [-3.22, 7.29, 33.28], [-3.59, 9.47, 31.71], [-11.62, 9.75, 53.24], [-9.53, 9.14, 51.71], [-9.91, 1.12, 50.18], [-11.52, 9.76, 47.09], [-9.44, 9.15, 45.56], [-9.84, 1.12, 44.03], [-11.52, 9.76, 40.97], [-9.44, 9.15, 39.44], [-9.84, 1.12, 37.91], [-11.47, 9.8, 34.82], [-9.38, 9.14, 33.35], [-9.75, 1.13, 31.75], [-10.38, 3.27, 53.24], [-8.3, 2.65, 51.71], [-8.68, 4.82, 50.18], [-10.29, 3.28, 47.09], [-8.21, 2.67, 45.56], [-8.6, 4.83, 44.03], [-10.29, 3.28, 40.97], [-8.21, 2.67, 39.44], [-8.6, 4.83, 37.91], [-10.21, 3.29, 34.8], [-8.12, 2.65, 33.31], [-8.53, 4.85, 31.75], [-9.15, 6.98, 53.24], [-7.07, 6.36, 51.71], [-7.45, 8.53, 50.18], [-9.06, 6.98, 47.09], [-6.98, 6.37, 45.56], [-7.37, 8.54, 44.03], [-9.06, 6.98, 40.97], [-6.98, 6.37, 39.44], [-7.37, 8.54, 37.91], [-8.97, 6.97, 34.84], [-6.87, 6.39, 33.32], [-7.32, 8.56, 31.77], [-0.52, 2.34, 53.24], [-12.0, 1.72, 51.71], [-12.38, 3.9, 50.18], [-0.43, 2.35, 47.09], [-11.91, 1.74, 45.56], [-12.3, 3.9, 44.03], [-0.43, 2.35, 40.97], [-11.91, 1.74, 39.44], [-12.3, 3.9, 37.91], [-0.37, 2.35, 34.79], [-11.83, 1.79, 33.28], [-12.22, 3.93, 31.76], [-12.85, 6.05, 53.24], [-10.76, 5.43, 51.71], [-11.14, 7.6, 50.18], [-12.75, 6.06, 47.09], [-10.68, 5.44, 45.56], [-11.07, 7.61, 44.03], [-12.75, 6.06, 40.97], [-10.68, 5.44, 39.44], [-11.07, 7.61, 37.91], [-12.71, 6.07, 34.81], [-10.62, 5.48, 33.31], [-10.96, 7.63, 31.8]], "relaxed_positions_A": [[-1.1, 7.64, 7.24], [-5.69, 10.14, 8.31], [-5.69, 5.15, 8.31], [-2.26, 1.15, 8.16], [-2.26, 3.95, 8.16], [-3.19, 7.65, 9.06], [-5.03, 2.55, 10.61], [-2.66, 5.08, 11.55], [-2.65, 0.02, 11.56], [-6.03, 6.25, 11.58], [-6.03, 9.03, 11.58], [-0.32, 2.55, 12.49], [-2.05, 7.64, 14.01], [-6.49, 0.0, 14.93], [-6.49, 5.1, 14.93], [-3.1, 1.15, 14.93], [-3.1, 3.94, 14.93], [-4.15, 7.64, 15.85], [-5.88, 2.55, 17.37], [-3.54, 5.1, 18.29], [-3.54, 0.0, 18.29], [-0.15, 6.25, 18.29], [-0.15, 9.04, 18.29], [-1.2, 2.55, 19.21], [-2.93, 7.64, 20.73], [-0.59, 0.0, 21.65], [-0.59, 5.1, 21.65], [-3.98, 1.15, 21.65], [-3.98, 3.94, 21.65], [-5.03, 7.64, 22.57], [-6.76, 2.55, 24.09], [-4.37, 5.07, 25.0], [-4.38, -0.0, 25.02], [-0.98, 6.24, 25.02], [-0.97, 9.05, 25.02], [-2.03, 2.54, 26.0], [-3.6, 7.59, 27.31], [-1.5, 0.01, 28.53], [-1.39, 4.99, 28.52], [-4.92, 1.14, 28.31], [-4.83, 3.93, 28.29], [-5.86, 7.75, 28.87], [-7.88, 7.64, 7.24], [-12.47, 10.14, 8.31], [-12.47, 5.15, 8.31], [-9.04, 1.15, 8.16], [-9.04, 3.95, 8.16], [-9.96, 7.65, 9.06], [-11.8, 2.55, 10.61], [-9.43, 5.08, 11.55], [-9.43, 0.02, 11.56], [-12.81, 6.25, 11.58], [-12.81, 9.03, 11.58], [-7.1, 2.55, 12.49], [-8.83, 7.64, 14.01], [-13.27, 10.19, 14.93], [-13.27, 5.1, 14.93], [-9.88, 1.15, 14.93], [-9.88, 3.94, 14.93], [-10.93, 7.64, 15.85], [-12.66, 2.55, 17.37], [-10.32, 5.1, 18.29], [-10.32, 10.19, 18.29], [-6.93, 6.25, 18.29], [-6.93, 9.04, 18.29], [-7.98, 2.55, 19.21], [-9.71, 7.64, 20.73], [-7.37, 10.19, 21.65], [-7.37, 5.1, 21.65], [-10.76, 1.15, 21.65], [-10.76, 3.94, 21.65], [-11.81, 7.64, 22.57], [-13.54, 2.55, 24.09], [-11.15, 5.1, 24.98], [-11.16, 0.02, 25.01], [-7.75, 6.28, 24.98], [-7.77, 9.08, 25.03], [-8.82, 2.57, 25.98], [-10.46, 7.66, 27.33], [-8.27, 0.05, 28.54], [-8.13, 5.13, 28.34], [-11.72, 1.12, 28.29], [-11.56, 3.9, 28.24], [-12.77, 7.61, 28.83], [-1.78, 8.83, 53.24], [-13.26, 8.21, 51.71], [-0.08, 0.19, 50.18], [-1.69, 8.84, 47.09], [-13.17, 8.22, 45.56], [-13.56, 0.2, 44.03], [-1.69, 8.84, 40.96], [-13.17, 8.22, 39.43], [-13.56, 0.2, 37.9], [-1.61, 8.85, 34.8], [-13.06, 8.25, 33.3], [-13.44, 0.21, 31.72], [-4.25, 1.42, 53.24], [-2.16, 0.8, 51.71], [-2.54, 2.97, 50.18], [-4.16, 1.43, 47.09], [-2.08, 0.81, 45.56], [-2.47, 2.98, 44.03], [-4.16, 1.43, 40.96], [-2.08, 0.81, 39.43], [-2.47, 2.98, 37.9], [-4.05, 1.46, 34.78], [-1.98, 0.81, 33.26], [-2.35, 3.0, 31.66], [-3.02, 5.12, 53.24], [-0.93, 4.5, 51.71], [-1.31, 6.68, 50.18], [-2.92, 5.13, 47.09], [-0.85, 4.52, 45.56], [-1.24, 6.68, 44.03], [-2.92, 5.13, 40.96], [-0.85, 4.52, 39.43], [-1.24, 6.68, 37.9], [-2.83, 5.13, 34.8], [-0.74, 4.52, 33.28], [-1.14, 6.71, 31.71], [-7.95, 0.49, 53.24], [-5.86, 10.06, 51.71], [-6.24, 2.04, 50.18], [-7.85, 0.5, 47.09], [-5.78, 10.08, 45.56], [-6.17, 2.05, 44.03], [-7.85, 0.5, 40.96], [-5.78, 10.08, 39.43], [-6.17, 2.05, 37.9], [-7.74, 0.52, 34.83], [-5.66, 10.11, 33.28], [-6.08, 2.06, 31.73], [-6.71, 4.2, 53.24], [-4.63, 3.58, 51.71], [-5.01, 5.75, 50.18], [-6.62, 4.21, 47.09], [-4.54, 3.59, 45.56], [-4.93, 5.76, 44.03], [-6.62, 4.21, 40.96], [-4.54, 3.59, 39.43], [-4.93, 5.76, 37.9], [-6.52, 4.22, 34.81], [-4.45, 3.62, 33.24], [-4.84, 5.79, 31.75], [-5.48, 7.9, 53.24], [-3.4, 7.28, 51.71], [-3.78, 9.46, 50.18], [-5.39, 7.91, 47.09], [-3.31, 7.3, 45.56], [-3.7, 9.46, 44.03], [-5.39, 7.91, 40.96], [-3.31, 7.3, 39.43], [-3.7, 9.46, 37.9], [-5.29, 7.95, 34.82], [-3.23, 7.3, 33.28], [-3.6, 9.47, 31.7], [-11.64, 9.76, 53.24], [-9.56, 9.14, 51.71], [-9.94, 1.12, 50.18], [-11.55, 9.76, 47.09], [-9.47, 9.15, 45.56], [-9.86, 1.13, 44.03], [-11.55, 9.76, 40.96], [-9.47, 9.15, 39.43], [-9.86, 1.13, 37.9], [-11.48, 9.81, 34.82], [-9.39, 9.15, 33.34], [-9.74, 1.14, 31.74], [-10.41, 3.27, 53.24], [-8.33, 2.65, 51.71], [-8.71, 4.82, 50.18], [-10.32, 3.28, 47.09], [-8.24, 2.67, 45.56], [-8.63, 4.83, 44.03], [-10.32, 3.28, 40.96], [-8.24, 2.67, 39.43], [-8.63, 4.83, 37.9], [-10.22, 3.29, 34.81], [-8.12, 2.66, 33.31], [-8.52, 4.86, 31.74], [-9.18, 6.98, 53.24], [-7.09, 6.36, 51.71], [-7.47, 8.53, 50.18], [-9.09, 6.99, 47.09], [-7.01, 6.37, 45.56], [-7.4, 8.54, 44.03], [-9.09, 6.99, 40.96], [-7.01, 6.37, 39.43], [-7.4, 8.54, 37.9], [-8.97, 6.98, 34.86], [-6.89, 6.39, 33.32], [-7.31, 8.56, 31.76], [-0.55, 2.34, 53.24], [-12.02, 1.72, 51.71], [-12.4, 3.9, 50.18], [-0.46, 2.35, 47.09], [-11.94, 1.74, 45.56], [-12.33, 3.9, 44.03], [-0.46, 2.35, 40.96], [-11.94, 1.74, 39.43], [-12.33, 3.9, 37.9], [-0.38, 2.36, 34.79], [-11.83, 1.8, 33.27], [-12.21, 3.94, 31.75], [-12.88, 6.05, 53.24], [-10.79, 5.43, 51.71], [-11.17, 7.6, 50.18], [-12.78, 6.06, 47.09], [-10.71, 5.45, 45.56], [-11.1, 7.61, 44.03], [-12.78, 6.06, 40.96], [-10.71, 5.45, 39.43], [-11.1, 7.61, 37.9], [-12.72, 6.08, 34.82], [-10.62, 5.49, 33.31], [-10.97, 7.63, 31.79]], "largest_force_eV_per_A": 0.028}, "notes_on_the_results": {"warnings": ["In r²SCAN's narrower gaps the two crystals' bands overlap, so charge that passes between them may make the offsets too small."]}, "run_times": ["structure search with the learned potential PET-MAD and D3 (216 atoms): 269 s on 16 vCPUs (AMD EPYC).", "r²SCAN+rVV10 potentials and edges of a bulk crystal in our DFT code, 2 runs (3 to 6 atoms): 3 to 13 s each on 16 vCPUs (AMD EPYC, Intel Xeon).", "HSE06 band edges of a bulk crystal in our DFT code, 2 runs (3 to 6 atoms): 6 to 25 s each on 16 vCPUs (AMD EPYC).", "r²SCAN+rVV10 relaxation of a slab in our DFT code (216 atoms): 1,308 s on 60 vCPUs (Intel Xeon).", "r²SCAN+rVV10 single point of a slab in our DFT code (216 atoms): 251 s on 60 vCPUs (AMD EPYC).", "r²SCAN+rVV10 relaxation of a slab in our DFT code, 2 runs (84 to 132 atoms): 94 to 882 s each on 16 vCPUs (AMD EPYC, Intel Xeon).", "r²SCAN+rVV10 single point of a slab in our DFT code, 2 runs (84 to 132 atoms): 101 to 161 s each on 16 vCPUs (AMD EPYC).", "r²SCAN+rVV10 relaxation of a slab in our DFT code, with no result as it stopped with an error, 2 runs: 398 to 446 s each on 16 vCPUs (AMD EPYC).", "r²SCAN+rVV10 single point of a slab in our DFT code, with no result as it stopped with an error, 2 runs: 362 to 364 s each on 16 vCPUs (AMD EPYC)."]}